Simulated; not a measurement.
{"series": "Adsorption of the compounds MCl4 on hydroxylated wurtzite ZnO(0001), with 5.6 bridging OH per nm², beyond DFT", "what_changes": "the central atom M", "about": "These values are gathered from the members' own records, and the series may have further members that aren't given here. A pair of members is compared in the methods that have both. The methods disagree on it if two put it in opposite orders, each by more than any stated margin, and it's otherwise too close to tell if one is within that margin. Signs are counted likewise. A percentage is null where the mean size is within the margin. Agreement between methods doesn't show that they're right.", "quantities": [{"quantity": "adsorption energy, in eV", "methods_and_checks": ["Plane-wave PAW DFT, with one adsorbate in a periodic slab's cell. A learned potential proposed the poses, r²SCAN+rVV10 relaxed the best, and the other functionals took its lowest structure, which they relaxed again on metals and left as it was elsewhere, so another form may be lower in them. Each value is for the lowest structure found in which the adsorbate stays whole, counted from the clean slab and the free adsorbate, and is negative for binding. A member that reacted in every start, or in effect in its lowest structure, is missing. Reactions weren't searched for and no barrier was calculated, so a member with no remark on a lower product may be only metastable too. Members can also differ in their cell, as each one's coverage shows, and unlike surfaces in their slab's thickness and in how fully they're ended. The methods beyond DFT are single points on r²SCAN+rVV10's structures. The RPA takes the whole slab and PBEsol's orbitals, and rSE adds renormalised single excitations. A CCSD(T)-corrected value is RPA+rSE's on the slab, or failing that r²SCAN+rVV10's, plus CCSD(T)'s difference from it on a capped cluster."], "members": [{"member": "SiCl4", "note": "0.9 per nm²; Si bonded to the surface's O at 1.69 Å, hydrogen-bonded, with 3 Zn–O bonds of the slab opened; the search also met a lower product of a reaction, at -3.51 eV in r²SCAN+rVV10; in r²SCAN+rVV10 its class is unchecked against measurements; in RPA+rSE its class is unchecked against measurements", "RPA+rSE": -1.66, "RPA": -1.49, "r²SCAN+rVV10": -1.85, "rev-vdW-DF2": -1.57, "RPBE-D3": -1.57, "HSE06-D3": -2.04, "ωB97M-V": -1.85}, {"member": "TiCl4", "note": "0.9 per nm²; Ti bonded to the surface's O at 1.68 Å, with 5 Zn–O and 1 O–H bonds of the slab opened; in r²SCAN+rVV10 its class is unchecked against measurements; in RPA+rSE its class is unchecked against measurements", "RPA+rSE": -3.49, "RPA": -3.58, "r²SCAN+rVV10": -3.79, "rev-vdW-DF2": -3.31, "RPBE-D3": -3.45, "HSE06-D3": -4.14, "ωB97M-V": -3.88}, {"member": "HfCl4", "note": "0.9 per nm²; Hf bonded to the surface's O at 1.84 Å, with 7 Zn–O and 1 O–H bonds of the slab opened; in r²SCAN+rVV10 its class is unchecked against measurements; in RPA+rSE its class is unchecked against measurements", "RPA+rSE": -3.61, "RPA": -3.55, "r²SCAN+rVV10": -3.83, "rev-vdW-DF2": -3.35, "RPBE-D3": -3.42, "HSE06-D3": -4.12, "ωB97M-V": -3.83}], "agreement": {"margin": 0.05, "all methods": {"on_each_member's_sign": {"agree": 3, "disagree": 0}, "on_each_pair's_order": {"agree": 2, "disagree": 0, "too_close_to_tell": 1}}, "RPA against RPA+rSE": {"on_each_member's_sign": {"agree": 3, "disagree": 0}, "on_each_pair's_order": {"agree": 2, "disagree": 0, "too_close_to_tell": 1}, "mean_difference": 0.0467, "mean_absolute_difference_as_percent_of_the_mean_size": 3.7, "mean_absolute_difference_in_changes_between_members_as_percent_of_their_mean_size": 13.3}, "r²SCAN+rVV10 against RPA+rSE": {"on_each_member's_sign": {"agree": 3, "disagree": 0}, "on_each_pair's_order": {"agree": 2, "disagree": 0, "too_close_to_tell": 1}, "mean_difference": -0.237, "mean_absolute_difference_as_percent_of_the_mean_size": 8.1, "mean_absolute_difference_in_changes_between_members_as_percent_of_their_mean_size": 5.6}, "rev-vdW-DF2 against RPA+rSE": {"on_each_member's_sign": {"agree": 3, "disagree": 0}, "on_each_pair's_order": {"agree": 2, "disagree": 0, "too_close_to_tell": 1}, "mean_difference": 0.177, "mean_absolute_difference_as_percent_of_the_mean_size": 6.1, "mean_absolute_difference_in_changes_between_members_as_percent_of_their_mean_size": 8.7}, "RPBE-D3 against RPA+rSE": {"on_each_member's_sign": {"agree": 3, "disagree": 0}, "on_each_pair's_order": {"agree": 2, "disagree": 0, "too_close_to_tell": 1}, "mean_difference": 0.107, "mean_absolute_difference_as_percent_of_the_mean_size": 3.7, "mean_absolute_difference_in_changes_between_members_as_percent_of_their_mean_size": 7.7}, "HSE06-D3 against RPA+rSE": {"on_each_member's_sign": {"agree": 3, "disagree": 0}, "on_each_pair's_order": {"agree": 2, "disagree": 0, "too_close_to_tell": 1}, "mean_difference": -0.513, "mean_absolute_difference_as_percent_of_the_mean_size": 17.6, "mean_absolute_difference_in_changes_between_members_as_percent_of_their_mean_size": 13.8}, "ωB97M-V against RPA+rSE": {"on_each_member's_sign": {"agree": 3, "disagree": 0}, "on_each_pair's_order": {"agree": 2, "disagree": 0, "too_close_to_tell": 1}, "mean_difference": -0.267, "mean_absolute_difference_as_percent_of_the_mean_size": 9.1, "mean_absolute_difference_in_changes_between_members_as_percent_of_their_mean_size": 10.3}}}]}